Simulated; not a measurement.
{"property": "how strain changes a point defect's energies", "host": "zinc-blende ZnS", "formula": "ZnS", "defect": "a vacancy of Zn paired with a vacancy of Zn", "symbol": "v_Zn–v_Zn", "method": "Plane-wave PAW DFT, in a supercell of 256 sites with one k-point away from Γ, Gaussian smearing of 0.01 eV and no symmetry, at 0 K and without vibrations, dispersion or spin–orbit coupling. Each charge starts from its own lowest site, structure and spin, which a search of many sites, rebonded shapes and random moves had found in r²SCAN and HSE06, without strain and with an older build. Other low shapes or spins were tried again here, and any that came lower was taken. HSE06 relaxed the atoms to 0.005 eV/Å without strain, and to 0.01 at each strain of the series. DD-r²SCAN and r²SCAN each moved the atoms again, without strain. Each method has its own lattice and elastic constants, and its cutoff's middle is 390 eV in HSE06, 450 eV in DD-r²SCAN and 450 eV in r²SCAN. DD-r²SCAN is a dielectric-dependent global hybrid on r²SCAN, whose 18.4% of exact exchange is the inverse of r²SCAN's optical permittivity. G₀W₀ gives only the slope of the host's gap, on r²SCAN's orbitals and lattice and among 6×6×6 k-points. Each relaxed cell was searched for lower electronic states, with an open shell's net spin held. A strained one starts from the unstrained structure and magnetic order, so another form may come lower under strain. Dipoles come from the stress less the perfect supercell's, averaged over the defect's own symmetry. Charged formation energies have Kumagai and Oba's correction, with r²SCAN's static permittivity and its slope in the strain. Their dipoles take the band edge's own slope, in place of the program's estimated offset.", "known_error": "Against measurements, and as a share of their mean size, HSE06 missed the volumes of 12 dopants in Si, Ge, GaAs and diamond by 20% on average, the pressure shifts of 16 levels in Si, Ge, GaAs and InP by 19%, and the traceless dipoles of 6 defects in Si and diamond by 26%, with every clear sign right. Most of those levels' shifts are largely the band's own. No other host was checked, and so no oxide or nitride.", "definitions": "Strain and stress are positive in tension. The conventional cell's a lies along x and its b in the plane of x and y, and tensors are listed as xx, yy, zz, yz, xz and xy. The elastic dipole is minus the formation energy's slope in the strain, with the atoms' chemical potentials fixed. The relaxation volume is that energy's slope in the pressure, where 1 Å³ is 6.24 meV/GPa. It's the crystal's change of volume at a fixed number of sites. An atom's listed neighbours are only its nearest, and may leave out bonds that are over about a tenth longer. So these volumes and the series leave out the new site that a vacancy's atom may take elsewhere, which its formation volume and enthalpy would include. A charged defect's values depend on where its electrons go, and have the Fermi level tied to the valence band's top unless they name the conduction band. Where a strain splits either edge, dipoles and slopes take its mean, while the series takes the highest valence state and the lowest conduction one. Under biaxial strain the crystal is a film on the named plane with a free face, and under uniaxial stress a bar along the named direction with free sides, both by linear elasticity. Slopes are for the printed orientation under each equivalent plane or direction. The series takes at each sign the one that lowers the energy most, as if the defect could turn. Each charge is oriented and turned by itself, so the difference of two charges' printed slopes needn't be a level's.", "notes": ["At the charge -3: In the search this pair lay above its separated parts at every Fermi level, so it isn't bound, and would last only while they can't move.", "By the search it can also take the charge -4, 0 and +1, at which it wasn't strained.", "In HSE06 the correction for the charge's images gives +5 Å³ of the relaxation volume of the charge -3, which is less sure for that."], "host_crystal": {"space_group": "F-43m", "a_b_c_Å": {"HSE06": [5.425, 5.425, 5.425], "DD-r²SCAN": [5.393, 5.393, 5.393], "r²SCAN": [5.39, 5.39, 5.39]}, "volume_per_atom_Å3": {"HSE06": 19.96, "DD-r²SCAN": 19.61, "r²SCAN": 19.58}, "bulk_modulus_GPa": {"HSE06": 75, "DD-r²SCAN": 80, "r²SCAN": 79}, "elastic_constants_in_HSE06_GPa": {"C11": 103, "C12": 61, "C44": 48}, "band_gap_eV": {"HSE06": 3.28, "DD-r²SCAN": 3.93, "r²SCAN": 2.71}, "gap_under_pressure_meV_per_GPa": {"HSE06": 63.2, "DD-r²SCAN": 61.6, "r²SCAN": 58.5, "G₀W₀": 63.8}, "dipole_to_add_per_unit_charge_for_the_conduction_band_in_HSE06_eV": [4.7, 4.7, 4.7, 0.0, 0.0, 0.0]}, "states": [{"charge": -2, "net_spin_μB": 0, "structure_in_HSE06": {"point_group_within_0.04_Å": "m", "in_words": "A site of Zn, which in the perfect crystal has 4 neighbours at a mean 2.35 Å, is empty, with 2 S at 1.78 to 1.90 Å and 2 S at 2.32 Å from its middle. A site of Zn, which in the perfect crystal has 4 neighbours at a mean 2.35 Å, is empty, with 3 S at 2.23 to 2.28 Å and 1 S at 3.19 Å from its middle. The host's other largest moves are S by 0.92 Å, S by 0.83 Å and Zn by 0.48 Å.", "nearest_atoms_Å": ["S -0.65 1.47 -0.65", "S -2.14 1.55 -2.14", "S 2.64 1.30 2.64", "S 0.03 -1.33 2.65", "S 2.65 -1.33 0.03", "S -2.68 -1.36 -0.03", "S -0.03 -1.36 -2.68", "Zn -4.30 -0.35 -4.30"]}, "elastic_dipole_eV": {"HSE06": [-5.1, -0.8, -5.1, 0.4, -3.1, 0.4], "DD-r²SCAN": [-6.3, -1.9, -6.3, 0.3, -3.3, 0.3], "r²SCAN": [-6.7, -2.3, -6.7, 0.3, -3.3, 0.3]}, "relaxation_volume_Å3": {"HSE06": -7.8, "DD-r²SCAN": -9.6, "r²SCAN": -10.7}, "relaxation_volume_with_the_Fermi_level_at_the_conduction_band_Å3": {"HSE06": -28.0, "DD-r²SCAN": -29.4, "r²SCAN": -29.5}, "slopes_of_the_formation_energy": {"meV_per_%_of_biaxial_strain": {"(0 0 1), (1 0 0)": {"HSE06": -1, "DD-r²SCAN": 6, "r²SCAN": 10}, "(0 1 0)": {"HSE06": 92, "DD-r²SCAN": 103, "r²SCAN": 107}}, "meV_per_%_of_strain_under_uniaxial_stress": {"[1 1 0], [0 1 1]": {"HSE06": -5, "DD-r²SCAN": 0, "r²SCAN": 2}, "[1 -1 0], [0 1 -1]": {"HSE06": 4, "DD-r²SCAN": 6, "r²SCAN": 8}, "[1 0 -1]": {"HSE06": 16, "DD-r²SCAN": 20, "r²SCAN": 23}, "[1 0 1]": {"HSE06": 77, "DD-r²SCAN": 85, "r²SCAN": 87}}}}, {"charge": -3, "net_spin_μB": 1, "structure_in_HSE06": {"point_group_within_0.04_Å": "mm2", "in_words": "A site of Zn, which in the perfect crystal has 4 neighbours at a mean 2.35 Å, is empty, with 4 S at 2.25 to 2.33 Å from its middle. A site of Zn, which in the perfect crystal has 4 neighbours at a mean 2.35 Å, is empty, with 4 S at 2.25 to 2.32 Å from its middle. The largest moments, in μB, are 0.81 on S.", "nearest_atoms_Å": ["S -2.64 1.33 -2.64", "S 2.64 1.33 2.64", "S 0.02 -1.33 2.67", "S -2.67 -1.33 -0.02", "S -0.02 -1.33 -2.67", "S 2.67 -1.33 0.02", "S 0.00 1.31 0.00"]}, "elastic_dipole_eV": {"HSE06": [-5.4, -4.9, -5.4, 0.0, -1.6, 0.0], "DD-r²SCAN": [-6.7, -6.2, -6.7, 0.0, -1.6, 0.0], "r²SCAN": [-7.5, -6.8, -7.5, 0.0, -1.8, 0.0]}, "relaxation_volume_Å3": {"HSE06": -11.2, "DD-r²SCAN": -13.0, "r²SCAN": -14.8}, "relaxation_volume_with_the_Fermi_level_at_the_conduction_band_Å3": {"HSE06": -41.6, "DD-r²SCAN": -42.6, "r²SCAN": -42.9}, "slopes_of_the_formation_energy": {"meV_per_%_of_biaxial_strain": {"(0 0 1), (1 0 0)": {"HSE06": 39, "DD-r²SCAN": 48, "r²SCAN": 53}, "(0 1 0)": {"HSE06": 50, "DD-r²SCAN": 59, "r²SCAN": 68}}, "meV_per_%_of_strain_under_uniaxial_stress": {"[1 1 0], [1 -1 0], [0 1 1], [0 1 -1]": {"HSE06": 20, "DD-r²SCAN": 25, "r²SCAN": 27}, "[1 0 -1]": {"HSE06": 10, "DD-r²SCAN": 14, "r²SCAN": 18}, "[1 0 1]": {"HSE06": 41, "DD-r²SCAN": 46, "r²SCAN": 53}}}}], "levels": [{"transition": "(-2/-3)", "above_the_valence_band_eV": {"HSE06": 2.14, "DD-r²SCAN": 2.13, "r²SCAN": 1.39}, "growth_of_its_distance_from_the_valence_band_meV_per_GPa": {"HSE06": -21, "DD-r²SCAN": -21, "r²SCAN": -25}, "growth_of_its_distance_from_the_conduction_band_meV_per_GPa": {"HSE06": 84, "DD-r²SCAN": 82, "r²SCAN": 84}}], "agreement_of_the_methods": "Each of the defect's volumes and slopes has 3 methods. Of the 16 that aren't close to zero, they differ on the sign of 1 (the biaxial slope for the charge -2 on (0 0 1)), and their range is a median 25% of the largest size. They agree on the order of the charges' volumes.", "series_in_HSE06": {"hydrostatic_pressure": {"volume_change_%": [-1.5, 0.0, 1.5], "pressure_GPa": [1.16, 0.0, -1.09], "band_gap_eV": [3.355, 3.284, 3.213], "charge_-2": {"change_in_formation_energy_meV": [-75, 0, 43], "mean_distance_from_an_empty_site_of_Zn_to_its_neighbours_Å": [2.25, 2.288, 2.327]}, "charge_-3": {"change_in_formation_energy_meV": [-102, 0, 66], "mean_distance_from_an_empty_site_of_Zn_to_its_neighbours_Å": [2.252, 2.292, 2.333]}, "(-2/-3)_above_the_valence_band_eV": [2.11, 2.136, 2.16]}, "biaxial_strain_on_(0 0 1)_unless_another_is_named": {"strain_%": [-2.0, -1.0, 0.0, 1.0, 2.0], "stress_GPa": [-1.97, -0.95, 0.0, 0.9, 1.75], "volume_change_per_unit_strain": 0.82, "band_gap_eV": [3.3, 3.295, 3.284, 3.194, 3.108], "rise_of_the_valence_top_beyond_its_mean_slope_meV": [58, 27, 0, 50, 95], "what_spin–orbit_coupling_would_add_to_that_rise_meV": [-1, -1, 0, -14, -19], "charge_-2": {"plane": ["(0 1 0)", "(0 1 0)", null, "(0 0 1)", "(0 0 1)"], "change_in_formation_energy_meV": [-352, -161, 0, -108, -226], "mean_distance_from_an_empty_site_of_Zn_to_its_neighbours_Å": [2.257, 2.272, 2.288, 2.312, 2.337]}, "charge_-3": {"plane": ["(0 1 0)", "(0 1 0)", null, "(0 0 1)", "(0 0 1)"], "change_in_formation_energy_meV": [-331, -148, 0, -118, -245], "mean_distance_from_an_empty_site_of_Zn_to_its_neighbours_Å": [2.253, 2.272, 2.292, 2.317, 2.341]}, "(-2/-3)_above_the_valence_band_eV": [2.157, 2.149, 2.136, 2.126, 2.117]}, "uniaxial_stress_along_[1 1 0]_unless_another_is_named": {"strain_%": [-1.0, 0.0, 1.0], "stress_GPa": [-0.96, 0.0, 0.93], "volume_change_per_unit_strain": 0.42, "band_gap_eV": [3.26, 3.284, 3.237], "rise_of_the_valence_top_beyond_its_mean_slope_meV": [42, 0, 25], "what_spin–orbit_coupling_would_add_to_that_rise_meV": [-13, 0, -5], "charge_-2": {"direction": ["[1 0 1]", null, "[1 1 0]"], "change_in_formation_energy_meV": [-168, 0, -60], "mean_distance_from_an_empty_site_of_Zn_to_its_neighbours_Å": [2.282, 2.288, 2.297]}, "charge_-3": {"direction": ["[1 0 1]", null, "[1 0 -1]"], "change_in_formation_energy_meV": [-175, 0, -68], "mean_distance_from_an_empty_site_of_Zn_to_its_neighbours_Å": [2.282, 2.292, 2.304]}, "(-2/-3)_above_the_valence_band_eV": [2.129, 2.136, 2.129]}}, "run_times": ["r²SCAN relaxation and search for lower states of the perfect supercell, in the DFT code (256 atoms): 191 s on 32 vCPUs (AMD EPYC).", "r²SCAN relaxation, in the DFT code, 4 runs (254 atoms): 174 to 920 s each on 16 vCPUs (AMD EPYC, Intel Xeon).", "HSE06 relaxation and search for lower states of the perfect supercell, in the DFT code (256 atoms): 50 s on one H200.", "HSE06 relaxation and search for lower states, in the DFT code, 2 runs (254 atoms): 57 to 63 s each on one H100.", "HSE06 relaxations and searches for lower states under strain of the perfect supercell, in the DFT code, 6 runs (256 atoms): 87 to 180 s each on one H200.", "HSE06 relaxations and searches for lower states under strain, in the DFT code, 2 runs (254 atoms): 411 to 440 s each on one H100.", "DD-r²SCAN relaxation and search for lower states of the perfect supercell, in the DFT code (256 atoms): 86 s on one H200.", "DD-r²SCAN relaxation and search for lower states, in the DFT code, 2 runs (254 atoms): 87 to 96 s each on one H100.", "r²SCAN relaxation and search for lower states, in the DFT code, 2 runs (254 atoms): 253 to 330 s each on 32 vCPUs (AMD EPYC, Intel Xeon)."]}